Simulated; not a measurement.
{"reaction": "InF3 + SiHCl → In(SiHClF)F2", "what": "Insertion in the gas: SiHCl inserts into the In–F bond.", "about": "One reaction of two uncharged molecules in the gas. The first is a precursor for atomic layer or chemical vapour deposition, a fragment of one or the product of its earlier exchanges, and the other a co-reactant, etchant, by-product or radical that it may meet. Such reactions run where doses overlap, and are only analogues of those on a surface. The reaction was listed by rule, so the same pair may react faster in another way, and its molecules may never have been made. Each is taken as a monomer, though some, such as BH3 and many of Al's, dimerise. Formulas show which atoms are joined, and no multiple bonds.", "method": {"program": "PySCF 2.15.1, in Gaussian basis sets with density fitting. Elements beyond Kr have scalar-relativistic core potentials, and lighter ones no relativity.", "search": "The learned potential OrbMol-v2 searched each molecule's shapes, conformers and spins. It sought the path from random guesses with the bonds half made, and by drawing the free molecules together, and followed each saddle down on both sides. Isomers of one complex are taken to interconvert freely.", "structures": "The lowest few forms of each molecule and the lowest path's saddles were relaxed in ωB97X-D3(BJ), in def2-TZVP with def2-SVP on C and H. So were that path's intermediates, and the reactants' complex and the deepest one where the potential binds them by over 34 kJ/mol, in one whole spin. That functional also gave the harmonic vibrations (by finite differences), the dipoles, the Mayer bond orders and the Hirshfeld charges, whose free atoms are spherical, spin-restricted Hartree–Fock ones.", "energies": "Single points on those structures in def2-TZVPD, with no counterpoise correction. ωB97M-V is the main method, and each molecule has the spin that is lowest in it. Open shells are unrestricted, and so is a singlet saddle, pair's complex or molecule with a partly filled d shell, where ωB97X-D3(BJ) finds that lower. Those states were tested for stability only in that functional, from which the others start. The d⁰ molecules of Cr, Ru and Os were tested too, unless a doubt says otherwise, but are taken as open shells only where all four functionals prefer that by 8 kJ/mol or more, since exact exchange favours it. Other singlet molecules are restricted and untested. r²SCAN has no exact exchange, and usually puts barriers too low. Spin–orbit coupling is left out, but for the levels of free O, OH and halogen atoms, which are from separate first-order PBE0 runs in our DFT code.", "CCSD(T)": "On restricted Hartree–Fock orbitals with a frozen core, in def2-TZVPP, plus MP2's change on going to def2-QZVPP. It isn't extrapolated to a complete basis. Transition metals' outer s and p shells, and the d shells of Ga to Br and In to I, are correlated in these valence bases with no counterpoise correction, which overbinds their saddles and complexes (by up to 26 kJ/mol, or 39%, in a few tests in MP2).", "thermal_terms": "Ideal gases at 1 bar, of rigid rotors with unscaled harmonic vibrations, each in one conformer. The entropy of modes under about 100 cm⁻¹ is damped by Grimme's formula. All the methods share these terms.", "rates": "Transition-state theory from the free reactants over each saddle, with Eckart's tunnelling. That is in series with their meeting, as hard spheres 5 Å across, and with the products' parting, by detailed balance with such a meeting (or for a single product, with its falling apart at kT/h). They're forward rates, in the limit of high pressure, with any complex in a steady state. An error of 10 kJ/mol changes one eightfold at 300 °C. The shared entropies' error can be tenfold too, and isn't in the spread."}, "known_errors": ["Against measurements on small molecules, ωB97M-V missed three of our five marks. Its reaction enthalpies are off by 7 kJ/mol on average (8%) in 27 cases with no transition metal, which passed, and by 20 (24%) in 14 with one, which missed. Its 16 rates of abstraction are off threefold on average, which passed. Its 12 other rates are off twentyfold, and their changes between like cases by 106%, which missed. The worst are its only two of transition metals: Ti(NMe2)4 with NH3 is ten million times too slow, for no known reason, and Fe(CO)4 with H2, which changes spin, 20,000 times too fast. Its 20 activation energies are off by 7 kJ/mol (42%), which missed. In that order CCSD(T), which lacks that Ti case, is off by 6%, 16%, elevenfold, eightfold and 21%. Four more cases have no calculated rate. Nearly all the rates are of silanes and germanes, and none is of Mo, W, Ru, Rh or Ir, nor of an exchange between centres, a silylation, an addition to an oxo or a transfer of O.", "In 47 random cases with a rate, most of them small, a separate search from other random starts gave one over ten times higher in 1 (2%), by 300,000 times, and over ten times lower in 2.", "DFT refines only the potential's lowest saddle for a stage, unless that fails. "], "molecules": {"InF3": {"spin": "singlet", "reacting_bonds": ["In–F 1.92 Å, order 0.91"], "charges_e": ["In +0.99"], "dipole_D": 0.01, "symmetry_number": 6}, "SiHCl": {"spin": "singlet", "dipole_D": 1.05, "symmetry_number": 1}, "In(SiHClF)F2": {"spin": "singlet", "reacting_bonds": ["In–Si 2.52 Å, order 0.89", "Si–F 1.59 Å, order 1.13"], "charges_e": ["In +0.69", "Si +0.34"], "dipole_D": 3.82, "symmetry_number": 1}}, "the_parted_bond_in_the_product": "In–F 3.38 Å, order 0.00", "reaction_enthalpy_at_298_K_kJ_mol": {"ωB97M-V": -318.8, "PW6B95-D3(BJ)": -328.3, "PBE0-D3(BJ)": -337.2, "r²SCAN-D4": -343.5, "CCSD(T)": -321.2, "range": "24.7 kJ/mol, 7% of their mean size", "signs": "agree"}, "of_which_zero_point_kJ_mol": 12.4, "reaction_entropy_at_298_K_J_mol_K": -149.9, "ωB97M-V_reaction_free_energy_at_1_bar_kJ_mol": {"100 °C": -262.1, "200 °C": -246.1, "300 °C": -230.0, "400 °C": -214.0}, "paths": [{"whole_spin": "singlet", "tries": 64, "path": "The lowest found. A lower one may exist.", "stages": [{"no_barrier": "On the potential the free reactants can fall together into the product with no barrier. ωB97X-D3(BJ) single points at 23 places on that approach, from +0 to -363 kJ/mol over those molecules in their lowest spins, show none over 4 kJ/mol, though one between two of them wouldn't show, and that functional and basis tend to bind more than ωB97M-V does."}], "lowest_complexes_found": [{"what": "the reactants' complex", "enthalpy_over_the_free_reactants_at_298_K_kJ_mol": {"ωB97M-V": -171.1, "PW6B95-D3(BJ)": -170.0, "PBE0-D3(BJ)": -167.6, "r²SCAN-D4": -172.2, "range": "4.6 kJ/mol, 3% of their mean size", "signs": "agree"}, "entropy_at_298_K_J_mol_K": -151.3, "parting": ["In–F 2.16 Å, order 0.30"], "forming": ["In–Si 3.21 Å, order 0.03", "Si–F 1.78 Å, order 0.68"], "other_bonds_between_the_two": ["In–Cl 2.39 Å, order 0.65"], "charge_on_the_first_reactants_atoms_e": -0.03}]}], "rates": {"no_saddle": "The methods enter only by the reaction's free energy, so their agreement says nothing of the rate's error.", "°C": [100, 200, 300, 400], "log10_rate_constant_cm3_per_molecule_and_s": {"hard spheres": [-9.5, -9.4, -9.4, -9.4]}, "ωB97M-V_log10_chance_per_collision": [0.0, 0.0, 0.0, 0.0], "ωB97M-V_limited_at_300_°C_by": "the reactants' meeting, so this is only a ceiling, and the need to line up can make the real rate far lower"}, "doubts": ["A single product has to lose its energy in collisions, so at a reactor's low pressure the rate can be far lower, or the product may fall apart in another way."], "run_times": ["search over shapes, conformers and spins, with the learned potential OrbMol-v2, 3 runs (3 to 7 atoms): 14 to 22 s each on 4 vCPUs (AMD EPYC, Intel Xeon).", "ωB97X-D3(BJ) relaxations and vibrations, and single points in four functionals, in PySCF, 2 runs (3 to 4 atoms): 33 to 51 s each on 4 vCPUs (AMD EPYC).", "ωB97X-D3(BJ) relaxations and vibrations, and single points in four functionals, in PySCF (7 atoms): 353 s on 8 vCPUs (AMD EPYC).", "search for a reaction's path, with the learned potential OrbMol-v2 (7 atoms): 111 s on 16 vCPUs (AMD EPYC).", "ωB97X-D3(BJ) single points along a path, in PySCF (7 atoms): 509 s on 8 vCPUs (AMD EPYC).", "ωB97X-D3(BJ) relaxation of a complex, its vibrations, and single points in four functionals, in PySCF (7 atoms): 721 s on 8 vCPUs (AMD EPYC).", "CCSD(T) in a triple-zeta basis, and MP2 in that and a quadruple-zeta one, in PySCF, 2 runs (3 to 4 atoms): 40 to 72 s each on 4 vCPUs (AMD EPYC).", "CCSD(T) in a triple-zeta basis, and MP2 in that and a quadruple-zeta one, in PySCF (7 atoms): 536 s on 8 vCPUs (AMD EPYC)."]}